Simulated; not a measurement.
{"series": "Solutes and the host's own atoms diffusing along the Σ7 (321)[-111] symmetric tilt boundary of Ta (bcc)", "what_changes": "the moving element", "about": "These values are gathered from the members' own records, and the series may have further members that aren't given here. A pair of members is compared in the methods that have both. The methods disagree on it if two put it in opposite orders, each by more than any stated margin, and it's otherwise too close to tell if one is within that margin. Signs are counted likewise. A percentage is null where the mean size is within the margin. Agreement between methods doesn't show that they're right.", "quantities": [{"quantity": "activation energy in the easiest direction, in eV", "methods_and_checks": ["r²SCAN forms and saddles in the DFT code, from a learned potential's search, with the other methods as single points on those structures, scaled to their own lattices. They're at 0 K, with one defect in a small periodic cell. Each activation energy counts from the lowest state in its own cell, so a boundary that binds the mover can have a higher one than the crystal and still carry more. H, B, C, N and O were made to travel only as interstitials. This sort missed its lab check, of activation energies in metals. Differences between guests in one metal were off by 0.41 eV, or 148% of their measured size. Differences between metals' self-diffusion were off by 0.50 eV, or 54% of their measured size. Most guests' measurements are of the triple product, which includes segregation, and were compared with the route's top over the guest in the perfect crystal. The median of three of our higher-energy boundaries stood for a polycrystal. Each was taken in its easiest direction, though a real polycrystal needs the harder ones too."], "members": [{"member": "N", "r²SCAN": 1.36, "PBEsol": 1.3, "RPBE": 1.26}, {"member": "O", "note": "For O on a site, at the boundary: the host can rebuild around it into a structure that is 0.20 eV lower in r²SCAN, at the relaxations' settings. That was set aside, so its forms here are only metastable.", "r²SCAN": 0.85, "PBEsol": 0.83, "RPBE": 0.67}, {"member": "Cu", "note": "For Cu in place of Ta, with one Ta vacancy, at the boundary: in this narrow cell it can travel through its periodic image, by a closed row of displaced atoms or by leaving a part of itself behind, which is no lone defect's route. Such forms, and the hops whose proposed paths do so, were set aside. For Cu as an interstitial, or on a site beside an interstitial Ta atom, at the boundary: in this narrow cell it can travel through its periodic image, by a closed row of displaced atoms or by leaving a part of itself behind, which is no lone defect's route. Such forms, and the hops whose proposed paths do so, were set aside. ", "r²SCAN": 1.17, "PBEsol": 1.21, "RPBE": 1.11}, {"member": "Ta's own atoms", "note": "For the Ta interstitial, at the boundary: the host can rebuild around it into a structure that is 0.13 eV lower in r²SCAN, at the relaxations' settings. That was set aside, so its forms here are only metastable, and a route through rebuilt ones might have a lower top.", "r²SCAN": 2.09, "PBEsol": 2.12, "RPBE": 2.02}], "agreement": {"margin": 0.05, "all methods": {"on_each_member's_sign": {"agree": 4, "disagree": 0}, "on_each_pair's_order": {"agree": 6, "disagree": 0}}, "PBEsol against r²SCAN": {"on_each_member's_sign": {"agree": 4, "disagree": 0}, "on_each_pair's_order": {"agree": 6, "disagree": 0}, "mean_difference": -0.0025, "mean_absolute_difference_as_percent_of_the_mean_size": 2.7, "mean_absolute_difference_in_changes_between_members_as_percent_of_their_mean_size": 9.0}, "RPBE against r²SCAN": {"on_each_member's_sign": {"agree": 4, "disagree": 0}, "on_each_pair's_order": {"agree": 6, "disagree": 0}, "mean_difference": -0.102, "mean_absolute_difference_as_percent_of_the_mean_size": 7.5, "mean_absolute_difference_in_changes_between_members_as_percent_of_their_mean_size": 10.0}}}, {"quantity": "segregation energy of the lowest state, in eV (negative where it's bound)", "methods_and_checks": ["r²SCAN forms and saddles in the DFT code, from a learned potential's search, with the other methods as single points on those structures, scaled to their own lattices. They're at 0 K, with one defect in a small periodic cell. Each activation energy counts from the lowest state in its own cell, so a boundary that binds the mover can have a higher one than the crystal and still carry more. H, B, C, N and O were made to travel only as interstitials. This sort missed its lab check, of activation energies in metals. Differences between guests in one metal were off by 0.41 eV, or 148% of their measured size. Differences between metals' self-diffusion were off by 0.50 eV, or 54% of their measured size. Most guests' measurements are of the triple product, which includes segregation, and were compared with the route's top over the guest in the perfect crystal. The median of three of our higher-energy boundaries stood for a polycrystal. Each was taken in its easiest direction, though a real polycrystal needs the harder ones too."], "members": [{"member": "N", "r²SCAN": -0.31, "PBEsol": -0.41, "RPBE": -0.32}, {"member": "O", "note": "For O on a site, at the boundary: the host can rebuild around it into a structure that is 0.20 eV lower in r²SCAN, at the relaxations' settings. That was set aside, so its forms here are only metastable.", "r²SCAN": -0.22, "PBEsol": -0.32, "RPBE": -0.24}, {"member": "Cu", "note": "For Cu in place of Ta, with one Ta vacancy, at the boundary: in this narrow cell it can travel through its periodic image, by a closed row of displaced atoms or by leaving a part of itself behind, which is no lone defect's route. Such forms, and the hops whose proposed paths do so, were set aside. For Cu as an interstitial, or on a site beside an interstitial Ta atom, at the boundary: in this narrow cell it can travel through its periodic image, by a closed row of displaced atoms or by leaving a part of itself behind, which is no lone defect's route. Such forms, and the hops whose proposed paths do so, were set aside. ", "r²SCAN": -0.95, "PBEsol": -0.94, "RPBE": -0.83}], "agreement": {"margin": 0.05, "all methods": {"on_each_member's_sign": {"agree": 3, "disagree": 0}, "on_each_pair's_order": {"agree": 3, "disagree": 0}}, "PBEsol against r²SCAN": {"on_each_member's_sign": {"agree": 3, "disagree": 0}, "on_each_pair's_order": {"agree": 3, "disagree": 0}, "mean_difference": -0.0633, "mean_absolute_difference_as_percent_of_the_mean_size": 14.2, "mean_absolute_difference_in_changes_between_members_as_percent_of_their_mean_size": 15.1}, "RPBE against r²SCAN": {"on_each_member's_sign": {"agree": 3, "disagree": 0}, "on_each_pair's_order": {"agree": 3, "disagree": 0}, "mean_difference": 0.03, "mean_absolute_difference_as_percent_of_the_mean_size": 10.1, "mean_absolute_difference_in_changes_between_members_as_percent_of_their_mean_size": 19.2}}}, {"quantity": "activation energy in the easiest direction less the perfect crystal's, in eV", "methods_and_checks": ["r²SCAN forms and saddles in the DFT code, from a learned potential's search, with the other methods as single points on those structures, scaled to their own lattices. They're at 0 K, with one defect in a small periodic cell. Each activation energy counts from the lowest state in its own cell, so a boundary that binds the mover can have a higher one than the crystal and still carry more. H, B, C, N and O were made to travel only as interstitials. This sort missed its lab check, of activation energies in metals. Differences between guests in one metal were off by 0.41 eV, or 148% of their measured size. Differences between metals' self-diffusion were off by 0.50 eV, or 54% of their measured size. Most guests' measurements are of the triple product, which includes segregation, and were compared with the route's top over the guest in the perfect crystal. The median of three of our higher-energy boundaries stood for a polycrystal. Each was taken in its easiest direction, though a real polycrystal needs the harder ones too."], "members": [{"member": "N", "r²SCAN": -0.18, "PBEsol": -0.25, "RPBE": -0.13}, {"member": "O", "note": "For O on a site, at the boundary: the host can rebuild around it into a structure that is 0.20 eV lower in r²SCAN, at the relaxations' settings. That was set aside, so its forms here are only metastable.", "r²SCAN": -0.22, "PBEsol": -0.21, "RPBE": -0.22}, {"member": "Cu", "note": "For Cu in place of Ta, with one Ta vacancy, at the boundary: in this narrow cell it can travel through its periodic image, by a closed row of displaced atoms or by leaving a part of itself behind, which is no lone defect's route. Such forms, and the hops whose proposed paths do so, were set aside. For Cu as an interstitial, or on a site beside an interstitial Ta atom, at the boundary: in this narrow cell it can travel through its periodic image, by a closed row of displaced atoms or by leaving a part of itself behind, which is no lone defect's route. Such forms, and the hops whose proposed paths do so, were set aside. ", "r²SCAN": -1.68, "PBEsol": -1.92, "RPBE": -1.85}, {"member": "Ta's own atoms", "note": "For the Ta interstitial, at the boundary: the host can rebuild around it into a structure that is 0.13 eV lower in r²SCAN, at the relaxations' settings. That was set aside, so its forms here are only metastable, and a route through rebuilt ones might have a lower top.", "r²SCAN": -1.8, "PBEsol": -1.72, "RPBE": -1.55}], "agreement": {"margin": 0.05, "all methods": {"on_each_member's_sign": {"agree": 4, "disagree": 0}, "on_each_pair's_order": {"agree": 4, "disagree": 1, "too_close_to_tell": 1}}, "PBEsol against r²SCAN": {"on_each_member's_sign": {"agree": 4, "disagree": 0}, "on_each_pair's_order": {"agree": 4, "disagree": 1, "too_close_to_tell": 1}, "mean_difference": -0.055, "mean_absolute_difference_as_percent_of_the_mean_size": 10.3, "mean_absolute_difference_in_changes_between_members_as_percent_of_their_mean_size": 16.5}, "RPBE against r²SCAN": {"on_each_member's_sign": {"agree": 4, "disagree": 0}, "on_each_pair's_order": {"agree": 4, "disagree": 1, "too_close_to_tell": 1}, "mean_difference": 0.0325, "mean_absolute_difference_as_percent_of_the_mean_size": 12.1, "mean_absolute_difference_in_changes_between_members_as_percent_of_their_mean_size": 20.7}}}, {"quantity": "activation energy of that mover's dilute flux in the easiest direction less the perfect crystal's, in eV (with the segregation energy counted)", "methods_and_checks": ["r²SCAN forms and saddles in the DFT code, from a learned potential's search, with the other methods as single points on those structures, scaled to their own lattices. They're at 0 K, with one defect in a small periodic cell. Each activation energy counts from the lowest state in its own cell, so a boundary that binds the mover can have a higher one than the crystal and still carry more. H, B, C, N and O were made to travel only as interstitials. This sort missed its lab check, of activation energies in metals. Differences between guests in one metal were off by 0.41 eV, or 148% of their measured size. Differences between metals' self-diffusion were off by 0.50 eV, or 54% of their measured size. Most guests' measurements are of the triple product, which includes segregation, and were compared with the route's top over the guest in the perfect crystal. The median of three of our higher-energy boundaries stood for a polycrystal. Each was taken in its easiest direction, though a real polycrystal needs the harder ones too."], "members": [{"member": "N", "r²SCAN": -0.49, "PBEsol": -0.66, "RPBE": -0.45}, {"member": "O", "note": "For O on a site, at the boundary: the host can rebuild around it into a structure that is 0.20 eV lower in r²SCAN, at the relaxations' settings. That was set aside, so its forms here are only metastable.", "r²SCAN": -0.44, "PBEsol": -0.53, "RPBE": -0.46}, {"member": "Cu", "note": "For Cu in place of Ta, with one Ta vacancy, at the boundary: in this narrow cell it can travel through its periodic image, by a closed row of displaced atoms or by leaving a part of itself behind, which is no lone defect's route. Such forms, and the hops whose proposed paths do so, were set aside. For Cu as an interstitial, or on a site beside an interstitial Ta atom, at the boundary: in this narrow cell it can travel through its periodic image, by a closed row of displaced atoms or by leaving a part of itself behind, which is no lone defect's route. Such forms, and the hops whose proposed paths do so, were set aside. ", "r²SCAN": -2.64, "PBEsol": -2.86, "RPBE": -2.68}], "agreement": {"margin": 0.05, "all methods": {"on_each_member's_sign": {"agree": 3, "disagree": 0}, "on_each_pair's_order": {"agree": 2, "disagree": 0, "too_close_to_tell": 1}}, "PBEsol against r²SCAN": {"on_each_member's_sign": {"agree": 3, "disagree": 0}, "on_each_pair's_order": {"agree": 2, "disagree": 0, "too_close_to_tell": 1}, "mean_difference": -0.16, "mean_absolute_difference_as_percent_of_the_mean_size": 13.4, "mean_absolute_difference_in_changes_between_members_as_percent_of_their_mean_size": 5.9}, "RPBE against r²SCAN": {"on_each_member's_sign": {"agree": 3, "disagree": 0}, "on_each_pair's_order": {"agree": 2, "disagree": 0, "too_close_to_tell": 1}, "mean_difference": -0.00667, "mean_absolute_difference_as_percent_of_the_mean_size": 2.8, "mean_absolute_difference_in_changes_between_members_as_percent_of_their_mean_size": 3.6}}}]}